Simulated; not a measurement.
{"reaction": "IrF6 + Si2Cl6 → Ir(SiCl3)F5 + SiCl3F", "what": "Silylation in the gas: F on Ir changes places with SiCl3 on the Si of Si2Cl6.", "about": "One reaction of two uncharged molecules in the gas. The first is a precursor for atomic layer or chemical vapour deposition, a fragment of one or the product of its earlier exchanges, and the other a co-reactant, etchant, by-product or radical that it may meet. Such reactions run where doses overlap, and are only analogues of those on a surface. The reaction was listed by rule, so the same pair may react faster in another way, and its molecules may never have been made. Each is taken as a monomer, though some, such as BH3 and many of Al's, dimerise. Formulas show which atoms are joined, and no multiple bonds.", "method": {"program": "PySCF 2.15.1, in Gaussian basis sets with density fitting. Elements beyond Kr have scalar-relativistic core potentials, and lighter ones no relativity.", "search": "The learned potential OrbMol-v2 searched each molecule's shapes, conformers and spins. It sought the path from random guesses with the bonds half made, and by drawing the free molecules together, and followed each saddle down on both sides. Isomers of one complex are taken to interconvert freely.", "structures": "The lowest few forms of each molecule and the lowest path's saddles were relaxed in ωB97X-D3(BJ), in def2-TZVP with def2-SVP on C and H. So were that path's intermediates, and the reactants' complex and the deepest one where the potential binds them by over 34 kJ/mol, in one whole spin. That functional also gave the harmonic vibrations (by finite differences), the dipoles, the Mayer bond orders and the Hirshfeld charges, whose free atoms are spherical, spin-restricted Hartree–Fock ones."}, "no_result": "No minimum was found in which Ir(SiCl3)F5 stays as it's written. In ωB97X-D3(BJ) the lowest of its 3 starts relaxed to a form in which a new Si–F bond has formed and a ligand has left the Ir. So no path was sought.", "run_times": ["search over shapes, conformers and spins, with the learned potential OrbMol-v2, 4 runs (5 to 10 atoms): 20 to 33 s each on 4 vCPUs (AMD EPYC, Intel Xeon).", "ωB97X-D3(BJ) relaxations and vibrations, and single points in four functionals, in PySCF, 2 runs (7 to 10 atoms): 3,245 to 5,201 s each on 16 vCPUs (AMD EPYC, Intel Xeon).", "ωB97X-D3(BJ) relaxations and vibrations, and single points in four functionals, in PySCF, 2 runs (5 to 8 atoms): 98 to 576 s each on 8 vCPUs (AMD EPYC)."]}